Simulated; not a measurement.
{"material": "Pnma HfSi(110) on P2/c ScNbO₄(110)", "family": "metals on semiconductors and insulators", "design": {"substrate": "ScNbO4", "film": "HfSi", "fit": 1}, "method": "One abrupt interface between two stoichiometric slabs in vacuum, at 0 K, with the film strained to the substrate. Indices are on the axes of each space group's standard setting. Each crystal was relaxed beforehand in r²SCAN+rVV10 in VASP. The learned potential PET-MAD ranked its faces and endings, and with D3 chose the arrangement, and but for magnetic metals and some other magnets set the film's thinning and inner displacements and each slab's far face, which DFT holds as they are. r²SCAN+rVV10 in our DFT code (PAW, 480 eV, dipole correction) relaxed up to 6 Å on each side of the interface, and the same atoms of each slab alone, for up to three pairs of endings. The values are those of the pair with the highest work of separation less the cost of its two cuts, which is the potential's less what the bare slabs gain in DFT. Band edges are those of the unstrained bulk crystals in HSE06, plus any spin–orbit shift from r²SCAN in VASP, lined up by the atoms' potentials in each slab's middle, and followed to the interface along any field there.", "check_against_measurements": {"summary": "The barriers were compared with published measurements on 249 pairs, whatever face was measured and with a pair's two barriers related by its measured gap, and were 0.45 eV off for electrons and 0.53 for holes (root mean square), with the largest misses on wide gaps. Their differences between two substrates under one metal beat predicting none, though for electrons only narrowly without the gaps of over 5 eV, but those between two metals on one substrate didn't: they were 0.44 eV off against 0.38, though 70% of those measured at 0.2 eV or more had the right sign. The works were compared with those of 62 pairs, mostly from liquid drops on ceramics or glass and then raised by 28% (the median by which the solid metals' calculated surface energies exceed their liquids' measured surface tensions), and were 0.76 J/m² too high on average, most of all on nitrides, SiC and diamond, and their differences were worse than predicting none (1.04 against 0.54 J/m²). The dipole is unchecked. Where two metals' barriers were calculated to differ by 0.65 eV or more, the measured difference was typically a third of that, so a ranking of metals is the calculation's, and may not hold in real contacts. The 25 electron barriers that were calculated at 0.6 eV or less, with 1.5 eV or more for holes, were 0.5 eV too low on average. About a fifth of the library was added after this comparison: most of its magnets, ordered alloys and semimetals, every crystal of over 24 atoms, and those with Pr, Nd or a noble gas. Eleven electron barriers with those metals, seven of them Cr's, were then 0.77 eV off, or 0.43 without Cr on BN, which was 2.2 eV too low. Three more were stopped unfinished.", "properties": {"electron barrier": {"bar": "missed, with an error in a change of substrate of 0.63 eV, against a bar of 0.40 and 1.31 for predicting no change", "least_change_taken_as_resolved": "0.65 eV"}, "hole barrier": {"bar": "missed, with an error in a change of substrate of 0.80 eV, against a bar of 0.40 and 1.71 for predicting no change", "least_change_taken_as_resolved": "0.8 eV"}}, "failed": {"a barrier's change between two metals on one substrate": "an error of 0.44 eV, against a bar of 0.40 and 0.38 for predicting no change", "work of separation": "an error in a change of 1.04 J/m², against a bar of 0.45 and 0.54 for predicting no change"}}, "known_limit": "Against measurements of liquid metals on crystals with a gap, this method's works of separation did worse than predicting no change. They are those of ideal, clean faces, and can be many times the measured ones, above all on diamond, SiC and nitrides.", "warnings": ["Nothing tests how far the two crystals would react in time, or whether this interface could be grown. Other faces, endings or oxygen contents can give very different values."], "caution": "Some of these results are doubtful; see the notes after them.", "substrate": {"formula": "ScNbO4", "space_group": "P2/c", "lattice_lengths_A": [4.818, 5.673, 5.089], "face": "(110)", "cells_in_the_ending": 1, "outer_planes_before_relaxing": "ScNbO₂, O₂ at 0.8 Å, O₂ at 2.0 Å, ScNbO₂ at 2.7 Å", "on_the_relaxed_bare_face": "each element's outermost atom lies at a depth of 0.0 Å for O, 0.6 Å for Sc and 0.7 Å for Nb", "hse06_gap_eV": 5.14, "r2scan_rvv10_gap_without_spin_orbit_coupling_eV": 4.0, "spin_orbit_coupling_included": true, "bare_ionisation_energy_eV": 8.0, "bare_electron_affinity_eV": 2.86}, "film": {"formula": "HfSi", "space_group": "Pnma", "lattice_lengths_A": [6.853, 3.761, 5.218], "face": "(110)", "cells_in_the_ending": 1, "outer_planes_before_relaxing": "Si, Hf at 0.4 Å, Hf at 0.9 Å, Si₂ at 1.5 Å (the cut goes through a plane of Si₂, and leaves it partly filled, with Si)", "on_the_relaxed_bare_face": "each element's outermost atom lies at a depth of 0.0 Å for Si and 0.6 Å for Hf", "note": "The lattice lengths are the unstrained crystal's, and the bare levels the strained film's.", "bare_work_function_eV": 4.03}, "fit": "1 cell of HfSi(110) on 1 of ScNbO₄(110), with [001] along [001], in 37.9 Å² and 88 atoms; the film is strained by −2.3% and −5.0% in the plane and +2.1% along its normal", "values": {"electron_barrier_eV": 0.6, "hole_barrier_eV": 4.53, "work_of_separation_J_per_m2": 1.97, "shortest_distance_across_A": 2.03, "interface_dipole_eV": 0.56}, "standard_errors": {}, "definitions": {"electron_barrier_eV": "The substrate's conduction edge less the Fermi level.", "hole_barrier_eV": "The Fermi level less the substrate's valence edge.", "work_of_separation_J_per_m2": "The energy to part the interface into two relaxed slabs, with the film still strained.", "shortest_distance_across_A": "The shortest distance between an atom of the substrate and one of the film.", "interface_dipole_eV": "How far joining raises the film's levels against the substrate's, from where a common vacuum level puts them."}, "search": ["the learned potential PET-MAD, with D3's dispersion, relaxed 32 placings of 2 pairs of endings, and has a work of separation of 2.22 J/m² for this one", "ScNbO₄ ends, before relaxing and in one cell of its face, in ScNbO₂, O₂ at 0.8 Å, O₂ at 2.0 Å, ScNbO₂ at 2.7 Å", "HfSi ends, before relaxing and in one cell of its face, in Si, Hf at 0.4 Å, Hf at 0.9 Å, Si₂ at 1.5 Å (the cut goes through a plane of Si₂, and leaves it partly filled, with Si)"], "other_endings": ["in the same DFT with HfSi ending in Hf, Si₂ at 0.6 Å, Hf at 1.2 Å, Hf at 1.6 Å, which ranks 0.46 J/m² behind: electron barrier 1.16 eV, hole barrier 3.98 eV, dipole −0.27 eV and work of separation 1.47 J/m², with a bare work function of 3.75 eV for HfSi and Hf–O nearest across (its joined cell's furthest atom, of O, moved 1.01 Å; less sure, for the start of a reaction or of mixing)"], "bonding": "shortest distance across 2.03 Å (Hf–O, the film's atom first); contacts within 1.17 times their covalent radii and 0.7 Å of both atoms' shortest: Hf–O 13.2 per nm² at 2.03–2.33 Å, Si–Nb 5.3 per nm² at 2.51–2.85 Å", "structure": {"cell_A": [[5.089, 0.0, 0.0], [-0.096, 7.442, 0.0], [0.0, 0.0, 44.8]], "symbols": "O O Sc Nb O O O O Nb Sc O O O O Sc Nb O O O O Nb Sc O O O O Sc Nb O O O O Nb Sc O O O O Sc Nb O O O O Nb Sc O O O O Sc Nb O O O O Nb Sc O O Si Hf Hf Si Si Hf Hf Si Si Hf Hf Si Si Hf Hf Si Si Hf Hf Si Si Hf Hf Si Si Hf Hf Si", "substrate_atoms": 60, "positions_from_the_learned_potential_A": [[4.31, 4.29, 7.32], [3.83, 0.84, 7.27], [4.08, 6.29, 7.9], [3.82, 2.58, 8.0], [2.1, 2.98, 8.39], [0.76, 6.88, 8.5], [4.71, 2.3, 9.64], [3.1, 5.98, 9.63], [1.43, 6.91, 10.22], [1.4, 3.16, 10.27], [2.26, 1.18, 10.47], [0.5, 4.99, 10.5], [4.89, 7.29, 11.29], [3.15, 3.67, 11.34], [3.98, 1.62, 11.56], [3.97, 5.34, 11.57], [2.36, 6.35, 12.07], [0.61, 2.64, 12.19], [4.73, 5.28, 13.28], [3.02, 1.58, 13.37], [1.42, 2.6, 13.89], [1.37, 6.32, 13.89], [2.19, 4.3, 14.11], [0.48, 0.67, 14.15], [4.9, 2.95, 14.98], [3.09, 6.76, 15.02], [3.91, 4.74, 15.24], [3.96, 1.01, 15.24], [2.36, 2.04, 15.75], [0.55, 5.78, 15.85], [4.73, 0.96, 16.95], [2.93, 4.7, 17.05], [1.32, 5.72, 17.56], [1.37, 2.0, 17.56], [2.09, 7.42, 17.78], [0.38, 3.79, 17.82], [4.8, 6.06, 18.65], [3.09, 2.43, 18.69], [3.91, 0.42, 18.91], [3.86, 4.13, 18.91], [2.26, 5.16, 19.42], [0.55, 1.45, 19.52], [4.59, 4.04, 20.66], [3.01, 0.38, 20.78], [1.44, 1.47, 21.15], [1.18, 5.14, 21.16], [2.1, 3.22, 21.32], [0.33, 7.02, 21.6], [0.15, 1.81, 22.68], [2.83, 5.68, 22.46], [3.79, 3.46, 22.61], [3.85, 7.27, 22.74], [2.8, 1.4, 22.95], [0.31, 4.67, 23.07], [0.02, 7.09, 24.38], [2.69, 3.74, 24.33], [1.48, 5.37, 24.44], [1.39, 1.24, 24.35], [2.7, 7.0, 24.67], [1.71, 1.76, 26.15], [1.54, 3.85, 37.53], [4.08, 4.52, 36.89], [2.81, 1.67, 36.4], [0.24, 2.33, 36.26], [2.68, 6.59, 35.89], [0.18, 7.34, 35.27], [1.47, 4.49, 34.81], [4.05, 5.25, 34.36], [1.55, 2.01, 34.09], [4.06, 2.76, 33.68], [2.71, 7.33, 33.17], [0.2, 0.64, 32.7], [2.7, 4.83, 32.43], [0.2, 5.59, 32.0], [1.51, 2.71, 31.49], [4.09, 3.46, 31.08], [1.6, 0.2, 30.74], [4.09, 0.97, 30.35], [2.73, 5.54, 29.76], [0.11, 6.34, 29.28], [2.76, 3.02, 29.12], [0.24, 3.8, 28.76], [1.59, 0.94, 28.08], [4.19, 1.59, 27.68], [1.5, 5.86, 27.23], [4.02, 6.67, 26.35], [2.64, 3.54, 26.48], [0.07, 4.25, 26.16]], "relaxed_positions_A": [[4.31, 4.29, 7.32], [3.83, 0.84, 7.27], [4.08, 6.29, 7.9], [3.82, 2.58, 8.0], [2.1, 2.98, 8.39], [0.76, 6.88, 8.5], [4.71, 2.3, 9.64], [3.1, 5.98, 9.63], [1.43, 6.91, 10.22], [1.4, 3.16, 10.27], [2.26, 1.18, 10.47], [0.5, 4.99, 10.5], [4.89, 7.29, 11.29], [3.15, 3.67, 11.34], [3.98, 1.62, 11.56], [3.97, 5.34, 11.57], [2.36, 6.35, 12.07], [0.61, 2.64, 12.19], [4.73, 5.28, 13.28], [3.02, 1.58, 13.37], [1.42, 2.6, 13.89], [1.37, 6.32, 13.89], [2.19, 4.3, 14.11], [0.48, 0.67, 14.15], [4.9, 2.95, 14.98], [3.09, 6.76, 15.02], [3.91, 4.74, 15.24], [3.96, 1.01, 15.24], [2.36, 2.04, 15.75], [0.55, 5.78, 15.85], [4.73, 0.96, 16.95], [2.93, 4.7, 17.05], [1.32, 5.72, 17.56], [1.37, 2.0, 17.56], [2.09, 7.42, 17.78], [0.38, 3.79, 17.82], [4.8, 6.06, 18.65], [3.09, 2.43, 18.69], [3.91, 0.42, 18.91], [3.86, 4.13, 18.91], [2.26, 5.16, 19.42], [0.55, 1.45, 19.52], [4.6, 4.04, 20.63], [3.02, 0.36, 20.75], [1.45, 1.44, 21.17], [1.21, 5.11, 21.21], [2.11, 3.19, 21.33], [0.37, 7.0, 21.61], [0.17, 1.81, 22.68], [2.85, 5.63, 22.45], [3.78, 3.43, 22.64], [3.86, 7.22, 22.74], [2.81, 1.35, 22.94], [0.3, 4.65, 23.09], [0.02, 7.08, 24.37], [2.66, 3.7, 24.33], [1.47, 5.34, 24.48], [1.4, 1.22, 24.36], [2.69, 6.94, 24.67], [1.74, 1.71, 26.14], [1.54, 3.88, 37.6], [4.09, 4.56, 36.95], [2.82, 1.7, 36.47], [0.25, 2.36, 36.32], [2.69, 6.62, 35.95], [0.18, 7.38, 35.34], [1.47, 4.53, 34.88], [4.06, 5.29, 34.42], [1.56, 2.04, 34.16], [4.06, 2.79, 33.74], [2.71, 7.37, 33.23], [0.2, 0.68, 32.76], [2.7, 4.87, 32.49], [0.2, 5.62, 32.06], [1.53, 2.74, 31.54], [4.11, 3.49, 31.13], [1.61, 0.23, 30.8], [4.11, 0.99, 30.41], [2.72, 5.55, 29.83], [0.1, 6.37, 29.31], [2.78, 3.02, 29.15], [0.26, 3.82, 28.8], [1.62, 0.93, 28.12], [4.21, 1.59, 27.76], [1.51, 5.86, 27.28], [4.01, 6.66, 26.39], [2.61, 3.5, 26.5], [0.03, 4.25, 26.22]], "largest_force_eV_per_A": 0.047}, "notes_on_the_results": {"warnings": ["The joined cell has rearranged, moving an atom of O in ScNbO₄ by 2.0 Å, and another search could end elsewhere.", "The crystals have begun to react or mix, and the values include that. These atoms have lost at least half of their shortest bonds to their own crystal, and are bonded to the other: 1 O of ScNbO₄ (from Nb to Hf)."]}, "run_times": ["structure search with the learned potential PET-MAD and D3 (88 atoms): 237 s on 16 vCPUs (AMD EPYC).", "r²SCAN+rVV10 potentials and edges of a bulk crystal in our DFT code (12 atoms): 5 s on 16 vCPUs (AMD EPYC).", "HSE06 band edges of a bulk crystal in our DFT code (12 atoms): 7 s on 16 vCPUs (AMD EPYC).", "r²SCAN+rVV10 relaxation of a slab in our DFT code, 5 runs (28 to 88 atoms): 27 to 280 s each on 16 vCPUs (AMD EPYC).", "r²SCAN+rVV10 single point of a slab in our DFT code, 5 runs (28 to 88 atoms): 21 to 152 s each on 16 vCPUs (AMD EPYC)."]}